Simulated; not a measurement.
{"reaction": "SiCl(CH3)3 + Si(OH)3(Si(OH)3) → Si(CH3)3(Si(OH)3) + SiCl(OH)3", "site": "Si(OH)3(Si(OH)3) stands for an oxygen vacancy, which is an Si–Si bond. The surface is silica.", "what": "Exchange. It breaks Si–Cl and Si–Si, and makes Si–Si and Si–Cl.", "about": "In area-selective deposition, unwanted growth often starts at a few sites or flaws of the surface that should stay bare. This is one first reaction at such a site, of a precursor, a fragment of one, an inhibitor, a co-reactant or a by-product. The second reactant is a small molecule that stands for one site of a surface, and its other groups only cap the bonds that would go on into the solid. It's free in the gas, so it lacks the solid's stiffness, crowding and neighbouring sites, and a cap that bends round and binds can set a value or a trend. Each molecule is taken as a monomer, though some dimerise, as many of Al's do. The entropies and rates are those of two free molecules, so they don't give a chance of sticking to a surface. The reaction was listed by rule, so the same pair may react faster in another way, and its molecules may never have been made. A complex may be held by a cap, and needn't be the lowest. Formulas show which atoms were joined at the start, and no multiple bonds.", "method": {"program": "PySCF 2.15.1, in Gaussian basis sets with density fitting. Elements beyond Kr have scalar-relativistic core potentials, and lighter ones no relativity.", "search": "The learned potential OrbMol-v2 searched each molecule's shapes, conformers and spins. It sought the path from random guesses with the bonds half made, and by drawing the free molecules together, and followed each saddle down on both sides. Isomers of one complex are taken to interconvert freely.", "structures": "The lowest few forms of each molecule and the lowest path's saddles were relaxed in ωB97X-D3(BJ), in def2-TZVP with def2-SVP on C and H. So were that path's intermediates, and the reactants' complex and the deepest one where the potential binds them by over 34 kJ/mol, in one whole spin. That functional also gave the harmonic vibrations (by finite differences), the dipoles, the Mayer bond orders and the Hirshfeld charges, whose free atoms are spherical, spin-restricted Hartree–Fock ones.", "energies": "Single points on those structures in def2-TZVPD, with no counterpoise correction. ωB97M-V is the main method, and each molecule has the spin that is lowest in it. Open shells are unrestricted, and so is a singlet saddle, pair's complex or molecule with a partly filled d shell, where ωB97X-D3(BJ) finds that lower. Those states were tested for stability only in that functional, from which the others start. The d⁰ molecules of Cr, Ru and Os were tested too, unless a doubt says otherwise, but are taken as open shells only where all four functionals prefer that by 8 kJ/mol or more, since exact exchange favours it. Other singlet molecules are restricted and untested. r²SCAN has no exact exchange, and usually puts barriers too low. Spin–orbit coupling is left out, but for the levels of free O, OH and halogen atoms, which are from separate first-order PBE0 runs in our DFT code.", "CCSD(T)": "On restricted Hartree–Fock orbitals with a frozen core, in def2-TZVPP, plus MP2's change on going to def2-QZVPP. It isn't extrapolated to a complete basis. Transition metals' outer s and p shells, and the d shells of Ga to Br and In to I, are correlated in these valence bases with no counterpoise correction, which overbinds their saddles and complexes (by up to 26 kJ/mol, or 39%, in a few tests in MP2).", "thermal_terms": "Ideal gases at 1 bar, of rigid rotors with unscaled harmonic vibrations, each in one conformer. The entropy of modes under about 100 cm⁻¹ is damped by Grimme's formula. All the methods share these terms.", "rates": "Transition-state theory from the free reactants over each saddle, with Eckart's tunnelling. That is in series with their meeting, as hard spheres 5 Å across, and with the products' parting, by detailed balance with such a meeting (or for a single product, with its falling apart at kT/h). They're forward rates, in the limit of high pressure, with any complex in a steady state. An error of 10 kJ/mol changes one eightfold at 300 °C. The shared entropies' error can be tenfold too, and isn't in the spread."}, "known_errors": ["Against measurements on small molecules, ωB97M-V missed three of our five marks. Its reaction enthalpies are off by 7 kJ/mol on average (8%) in 27 cases with no transition metal, which passed, and by 20 (24%) in 14 with one, which missed. Its 16 rates of abstraction are off threefold on average, which passed. Its 12 other rates are off twentyfold, and their changes between like cases by 106%, which missed. The worst are its only two of transition metals: Ti(NMe2)4 with NH3 is ten million times too slow, for no known reason, and Fe(CO)4 with H2, which changes spin, 20,000 times too fast. Its 20 activation energies are off by 7 kJ/mol (42%), which missed. In that order CCSD(T), which lacks that Ti case, is off by 6%, 16%, elevenfold, eightfold and 21%. Four more cases have no calculated rate. Nearly all the rates are of silanes and germanes, and none is of Mo, W, Ru, Rh or Ir, nor of an exchange between centres, a silylation, an addition to an oxo or a transfer of O.", "In 47 random cases with a rate, most of them small, a separate search from other random starts gave one over ten times higher in 1 (2%), by 300,000 times, and over ten times lower in 2.", "DFT refines only the potential's lowest saddle for a stage, unless that fails. ", "No site's model was checked against a measurement on a surface. So a small difference between two sites may be chance."], "molecules": {"SiCl(CH3)3": {"spin": "singlet", "reacting_bonds": ["Si–Cl 2.08 Å, order 1.09"], "charges_e": ["Si +0.39"], "dipole_D": 2.32, "symmetry_number": 3}, "Si(OH)3(Si(OH)3)": {"spin": "singlet", "reacting_bonds": ["Si–Si 2.32 Å, order 0.88"], "charges_e": ["Si +0.42"], "dipole_D": 0.12, "symmetry_number": 2}, "Si(CH3)3(Si(OH)3)": {"spin": "singlet", "reacting_bonds": ["Si–Si 2.32 Å, order 0.89"], "charges_e": ["Si +0.29"], "dipole_D": 1.28, "symmetry_number": 1}, "SiCl(OH)3": {"spin": "singlet", "reacting_bonds": ["Si–Cl 2.06 Å, order 1.13"], "charges_e": ["Si +0.52"], "dipole_D": 0.68, "symmetry_number": 3}}, "reaction_enthalpy_at_298_K_kJ_mol": {"ωB97M-V": 10.0, "PW6B95-D3(BJ)": 9.3, "PBE0-D3(BJ)": 7.8, "r²SCAN-D4": 7.8, "CCSD(T)": 7.5, "range": "2.5 kJ/mol, 29% of their mean size", "signs": "agree"}, "of_which_zero_point_kJ_mol": -2.5, "reaction_entropy_at_298_K_J_mol_K": 25.9, "ωB97M-V_reaction_free_energy_at_1_bar_kJ_mol": {"100 °C": 0.6, "200 °C": -1.6, "300 °C": -3.7, "400 °C": -5.7}, "paths": [{"whole_spin": "singlet", "tries": 224, "path": "The lowest found. A lower one may exist.", "stages": [{"imaginary_mode_cm-1": "89i", "enthalpy_over_the_free_reactants_at_298_K_kJ_mol": {"ωB97M-V": 204.3, "PW6B95-D3(BJ)": 187.5, "PBE0-D3(BJ)": 195.0, "r²SCAN-D4": 186.7, "range": "17.6 kJ/mol, 9% of their mean size", "signs": "agree"}, "of_which_zero_point_kJ_mol": 12.9, "entropy_at_298_K_J_mol_K": -220.8, "parting": ["Si–Cl 3.15 Å, order 0.14", "Si–Si 2.50 Å, order 0.52"], "forming": ["Si–Si 2.82 Å, order 0.35", "Si–Cl 3.04 Å, order 0.19"], "other_bonds_between_the_two": ["Si–Si 2.76 Å, order 0.37", "Cl–H 2.10 Å, order 0.14"], "charge_on_the_first_reactants_atoms_e": -0.1, "structure_Å": "C 0.00 0.00 0.00; H -1.02 -0.40 0.04; H 0.15 0.56 -0.93; H 0.71 -0.85 0.01; Si 0.46 1.00 1.50; C 0.46 -0.16 2.95; H -0.53 -0.61 3.06; H 0.81 0.23 3.91; H 1.16 -0.95 2.63; C 2.08 1.85 1.13; H 1.97 2.54 0.28; H 2.49 2.38 1.99; H 2.78 1.05 0.82; Cl -2.68 1.02 1.65; O -0.94 2.73 -0.24; H -1.65 2.07 -0.27; Si -0.86 3.41 1.24; O 0.22 4.61 1.05; H 0.37 5.15 1.83; O -2.27 3.98 1.84; H -2.93 3.26 1.87; Si -0.27 2.76 3.58; O -0.44 4.38 3.87; H -1.34 4.70 3.73; O 1.23 2.48 4.15; H 1.65 3.25 4.54; O -1.42 1.86 4.25; H -2.02 1.43 3.60"}], "lowest_complexes_found": [{"what": "the products' complex", "enthalpy_over_the_free_reactants_at_298_K_kJ_mol": {"ωB97M-V": -38.8, "PW6B95-D3(BJ)": -37.7, "PBE0-D3(BJ)": -43.8, "r²SCAN-D4": -43.0, "range": "6.1 kJ/mol, 15% of their mean size", "signs": "agree"}, "entropy_at_298_K_J_mol_K": -170.2, "parting": ["Si–Cl 4.46 Å, order 0.00", "Si–Si 4.20 Å, order 0.00"], "forming": ["Si–Si 2.33 Å, order 0.88", "Si–Cl 2.06 Å, order 1.10"], "charge_on_the_first_reactants_atoms_e": -0.11}]}], "rates": {"°C": [100, 200, 300, 400], "log10_rate_constant_cm3_per_molecule_and_s": {"ωB97M-V": [-46.5, -40.3, -36.2, -33.4], "PW6B95-D3(BJ)": [-44.2, -38.5, -34.7, -32.0], "PBE0-D3(BJ)": [-45.2, -39.3, -35.4, -32.6], "r²SCAN-D4": [-44.1, -38.4, -34.6, -32.0], "range": [2.4, 1.9, 1.6, 1.4]}, "ωB97M-V_log10_chance_per_collision": [-37.0, -30.8, -26.8, -23.9], "ωB97M-V_limited_at_300_°C_by": "a saddle", "ωB97M-V_tunnelling_factor_at_the_highest_saddle": [1.0, 1.0, 1.0, 1.0]}, "doubts": ["Some of these results are doubtful; see the notes after them."], "notes_on_the_results": {"doubts": ["The highest saddle is also held by another of the model's groups (Cl–H 2.10 Å, order 0.14). Unless that is a neighbouring group of the site itself, a surface may not offer it, so the saddle may lie too low."]}, "run_times": ["search over shapes, conformers and spins, with the learned potential OrbMol-v2, 4 runs (8 to 20 atoms): 29 to 62 s each on 4 vCPUs (AMD EPYC).", "ωB97X-D3(BJ) relaxations and vibrations, and single points in four functionals, in PySCF, 4 runs (8 to 20 atoms): 154 to 1,264 s each on 8 vCPUs (AMD EPYC, Intel Xeon).", "search for a reaction's path, with the learned potential OrbMol-v2, 2 runs (28 atoms): 1,301 to 1,710 s each on 16 vCPUs (AMD EPYC).", "ωB97X-D3(BJ) saddle search and vibrations, and single points in four functionals, in PySCF (28 atoms): 2,542 s on 32 vCPUs (AMD EPYC).", "ωB97X-D3(BJ) relaxation of a complex, its vibrations, and single points in four functionals, in PySCF (28 atoms): 2,233 s on 32 vCPUs (AMD EPYC).", "CCSD(T) in a triple-zeta basis, and MP2 in that and a quadruple-zeta one, in PySCF, 2 runs (14 atoms): 504 to 1,543 s each on 16 vCPUs (AMD EPYC).", "CCSD(T) in a triple-zeta basis, and MP2 in that and a quadruple-zeta one, in PySCF (20 atoms): 3,323 s on 32 vCPUs (AMD EPYC).", "CCSD(T) in a triple-zeta basis, and MP2 in that and a quadruple-zeta one, in PySCF (8 atoms): 360 s on 8 vCPUs (AMD EPYC)."]}